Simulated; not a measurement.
{"formula": "Cs3LuAs2", "space_group": "Ibam", "property": "Bader charges", "method": {"name": "r²SCAN+rVV10, with Bader's analysis of the density", "program": "our DFT code", "known_error": "In our tests on over 100 crystals, our DFT code's and VASP's mean charges of an element differed by 0.01 e in the median, and by about 0.3 e at most, in perchlorates, where our DFT code's match a calculation with all the electrons."}, "notes": ["A Bader charge is not an oxidation state: in a salt it's usually smaller, and in an alloy it also counts how the atoms share the space.", "Our own script averages the atoms' charges, and gives any maximum of the density on a bond between two like atoms of a non-metal or metalloid to those atoms."], "caution": "The crystal's structure or ground state is in some doubt; see the notes after the results.", "structure": {"cell": {"a": 8.51, "b": 15.936, "c": 7.25}, "sites": [["Cs", "4a", 0, 0, 0.25], ["Cs", "8j", 0.2315, 0.3158, 0], ["Lu", "4b", 0.5, 0, 0.25], ["As", "8j", 0.1774, 0.5923, 0]], "relaxed_in": "r²SCAN+rVV10", "starting_structure": "a guess, made by putting other elements into another crystal's structure, and relaxing or resizing it with learned potentials"}, "values": {"mean_charges_e": {"Cs": 0.69, "Lu": 1.66, "As": -1.86}, "mean_basin_volumes_Å3": {"Cs": 41.6, "Lu": 17.9, "As": 49.5}}, "ground_state": {"method": "r²SCAN+rVV10", "program": "our DFT code", "energy_above_hull_meV_per_atom": 2, "magnetic_order": "none"}, "notes_on_the_results": {"notes": ["The remaining notes are on the crystal's structure and ground state.", "At its size, the gap in r²SCAN+rVV10 is typically 20 to 40% too narrow, by our tests, and can be under half the real one."]}, "run_times": {"this_property": ["Our DFT code, r²SCAN+rVV10 single point with Bader charges (12 atoms, 75 k-points): 46 s on 4 vCPUs (Intel Xeon)."]}}